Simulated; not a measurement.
{"formula": "LaZnAl11O19", "space_group": "P6_3mc", "property": "lattice thermal conductivity", "of": {"temperature_K": 600}, "method": {"name": "the phonons' Boltzmann equation with three-phonon, four-phonon and isotope scattering, and wave-like tunnelling between branches, on forces from r²SCAN", "program": "The DFT code, phono3py 4.13 and FourPhonon 1.3, with our own scripts for the force constants", "known_error": "In our test of r²SCAN near 300 K on 44 crystals that are bonded in three dimensions, it lay typically 13% above single crystals' measured values and 50% above polycrystals', and one in ten was off by a factor of 2."}, "notes": ["The crystal is taken as perfectly ordered, and any mixing of its elements on one kind of site, as in a solid solution, would usually lower the conductivity, and greatly if their masses differ widely.", "The conductivity is a mean over directions, for the perfect lattice as it is at 0 K, whether or not that survives to this temperature.", "The force constants were fitted to the forces in 24 randomly displaced supercells, with Born charges found by perturbation theory with r²SCAN.", "The strongest bonds set the cubic forces' share, which says little of a loosely held atom.", "The carriers' medians are weighted by the heat that each mode carries, and that of the free path needn't be the product of the other two. These medians follow whichever modes still carry the heat, so more scattering can raise them.", "Branches are counted from the lowest at each wavevector.", "The phonons' mesh has 75 wavevectors, and a listed mode's share of the heat is that of all its equivalent wavevectors together. The modes nearest Γ also stand for the longer waves that the mesh misses, so their shares, and those of the lowest frequencies, depend on the mesh.", "Tunnelling between branches is in the conductivity, and is left out of the shares of the heat and of the medians.", "An element's sites are numbered in the order in which the structure lists them.", "Wavevectors q are in the reciprocal axes of the conventional cell.", "The remaining notes are on the crystal's structure and ground state.", "The gap in r²SCAN is typically 20 to 30% too narrow, by our tests."], "values": {"conductivity_W_per_m_K": 4.0, "conductivity_by_axis_W_per_m_K": {"a": 4.2, "b": 4.2, "c": 3.4}, "isotopically_pure_conductivity_W_per_m_K": 4.0, "conductivity_in_100_nm_grains_W_per_m_K": 3.5, "conductivity_by_axis_within_one_100_nm_grain_W_per_m_K": {"a": 4.0, "b": 4.0, "c": 2.7}, "frequency_below_which_heat_is_carried_in_100_nm_grains_cm-1": {"50%": 142, "90%": 370}, "percent_of_heat_by_the_lowest_three_branches_in_100_nm_grains": 30, "lattice_thermal_diffusivity_mm2_per_s": 1.0, "isochoric_heat_capacity_MJ_per_m3_K": 3.94, "heat_carriers": {"median_free_path_nm": 9.5, "median_speed_km_per_s": 4.0, "median_lifetime_ps": 2.1, "percent_of_heat_capacity_that_carries_half_the_heat": 0.65}, "frequency_below_which_heat_is_carried_cm-1": {"50%": 121, "90%": 345}, "percent_of_heat_by_frequency_cm-1": {"0 to 50": 18, "50 to 100": 28, "100 to 150": 21, "150 to 200": 9, "200 to 250": 4, "250 to 300": 6, "300 to 350": 4, "350 to 400": 3, "400 to 450": 2, "450 to 500": 2, "over 500": 3}, "percent_of_heat_by_branch": {"1": 11, "2": 21, "3": 6, "4": 5, "5": 4, "6": 3, "7 to 192": 51}, "modes_that_carry_the_most_heat": [{"branch": 2, "at": "q = (1/5, 0, 1/3)", "equivalent_wavevectors": 12, "frequency_cm-1": 71, "speed_km_per_s": 4.1, "lifetime_ps": 5.7, "percent_of_heat": 9.0}, {"branch": 2, "at": "q = (1/5, 0, 0)", "equivalent_wavevectors": 6, "frequency_cm-1": 66, "speed_km_per_s": 4.3, "lifetime_ps": 6.6, "percent_of_heat": 6.5}, {"branch": 13, "at": "q = (1/5, 0, 1/3)", "equivalent_wavevectors": 12, "frequency_cm-1": 143, "speed_km_per_s": 5.1, "lifetime_ps": 2.0, "percent_of_heat": 4.8}, {"branch": 2, "at": "q = (0, 0, 1/3)", "equivalent_wavevectors": 2, "frequency_cm-1": 25, "speed_km_per_s": 4.9, "lifetime_ps": 46, "percent_of_heat": 4.8}, {"branch": 1, "at": "q = (0, 0, 1/3)", "equivalent_wavevectors": 2, "frequency_cm-1": 25, "speed_km_per_s": 4.9, "lifetime_ps": 46, "percent_of_heat": 4.8}, {"branch": 3, "at": "q = (0, 0, 1/3)", "equivalent_wavevectors": 2, "frequency_cm-1": 43, "speed_km_per_s": 8.3, "lifetime_ps": 15, "percent_of_heat": 4.5}, {"branch": 1, "at": "q = (1/5, 0, 1/3)", "equivalent_wavevectors": 12, "frequency_cm-1": 67, "speed_km_per_s": 2.9, "lifetime_ps": 4.1, "percent_of_heat": 3.3}, {"branch": 13, "at": "q = (1/5, 0, 0)", "equivalent_wavevectors": 6, "frequency_cm-1": 143, "speed_km_per_s": 5.3, "lifetime_ps": 1.8, "percent_of_heat": 2.7}], "heat_capacity_weighted_anharmonic_linewidth_percent_of_frequency": 2.4, "cubic_forces_at_classical_thermal_displacements_percent_of_harmonic": 16, "four_phonon_percent_of_heat_carrying_phonons_scattering": 10, "tunnelling_percent_of_conductivity": 36}, "structure": {"cell": {"a": 5.585, "c": 22.091}, "sites": [["La", "2b", "1/3", "2/3", 0.0003], ["Zn", "2b", "1/3", "2/3", 0.2751], ["Al", "2a", 0, 0, 0.2509], ["Al", "2a", 0, 0, 0.4853], ["Al", "2b", "1/3", "2/3", 0.4367], ["Al", "2b", "1/3", "2/3", 0.558], ["Al", "2b", "1/3", "2/3", 0.7233], ["Al", "6c", 0.1673, 0.8327, 0.8558], ["Al", "6c", 0.1682, 0.8318, 0.1406], ["O", "2a", 0, 0, 0.103], ["O", "2a", 0, 0, 0.4019], ["O", "2b", "1/3", "2/3", 0.1863], ["O", "2b", "1/3", "2/3", 0.805], ["O", "6c", 0.1474, 0.8526, 0.305], ["O", "6c", 0.1566, 0.8434, 0.6976], ["O", "6c", 0.1805, 0.8195, 0.4976], ["O", "6c", 0.4935, 0.5065, 0.8998], ["O", "6c", 0.4962, 0.5038, 0.0966]], "relaxed_in": "r²SCAN", "starting_structure": "a guess, made by putting other elements into another crystal's structure, and relaxing or resizing it with learned potentials"}, "ground_state": {"method": "r²SCAN", "program": "dft", "energy_above_hull_meV_per_atom": 0, "magnetic_order": "none"}, "notes_on_the_results": {"notes": ["The conductivity would be 7% higher without four-phonon scattering, and unchanged in the relaxation-time approximation.", "The grains' walls are taken to scatter every phonon. The conductivity in grains includes 1.4 W/(m K) of tunnelling, which was calculated again with the walls' scattering added to the modes' widths. The values by axis within one grain include tunnelling.", "Tunnelling isn't calculated again for the mean values without four-phonon scattering and with one isotope of each element, but is held at 1.4 W/(m K).", "By the fitted force constants, the lowest optical mode at Γ is 68 cm⁻¹, moving the atoms mostly perpendicular to c, with 49% of its kinetic energy on La, 23% on Al (11% on Al6) and 22% on O; and the lowest mode of the waves that double the cell, at A, is 37 cm⁻¹, moving the atoms mostly perpendicular to c, with 36% of its kinetic energy on O, 36% on Al and 20% on La. Under 40 cm⁻¹ the fit can be off by tens of cm⁻¹, and can hide a weak instability. A mode can be low because its atoms are heavy, so these shares needn't show which atom is held most loosely.", "A separate calculation of its harmonic spectrum, by frozen waves, found no imaginary mode at its own wavevectors."]}, "run_times": {"this_property": ["Drawing of randomly displaced supercells: 6 s on 4 vCPUs (AMD EPYC).", "r²SCAN single point, 28 runs: from 23 s (192 atoms, 4 k-points) to 78 s (320 atoms, 4 k-points) on 16 vCPUs, summing to 20 min.", "r²SCAN DFPT permittivity and Born charges with their ground state (64 atoms, 16 k-points, further k-points of its own for the field's response): 49 s on 16 vCPUs (AMD EPYC).", "phono3py and FourPhonon, phonon Boltzmann transport with three-phonon scattering and randomly sampled four-phonon processes, after a fit of force constants to given forces (64 atoms, 75 three-phonon q-points): 19 min on 16 vCPUs (AMD EPYC).", "Together these used 11 vCPU-hours."]}}